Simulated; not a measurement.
{"formula": "La5GaTe8", "space_group": "I-4", "property": "effective masses", "method": {"name": "r²SCAN+rVV10 without spin–orbit coupling or phonons, as the bare bands' conductivity masses, averaged over each edge's carriers at 300 K", "program": "The DFT code and BoltzTraP2 26.3.1", "known_error": "In our tests against HSE06 with spin–orbit coupling, r²SCAN's mean masses were 8% off for the electrons of 12 semiconductors and 13% off for the holes of nine, which were mostly too light."}, "notes": ["A carrier's mass is the harmonic mean over directions.", "The distance to the next band is the least at one k-point, among the states within 0.1 eV of the edge.", "Spin–orbit coupling on its heavy atoms can change the masses markedly.", "Coordinates of k are in the reciprocal axes of the conventional cell.", "The remaining notes are on the crystal's structure and ground state.", "Without spin–orbit coupling, a narrow gap in r²SCAN+rVV10 of a compound of Sb, Te, Hg or Tl can be too wide as well as too narrow."], "structure": {"cell": {"a": 9.654, "c": 9.678}, "sites": [["La", "2a", 0, 0, 0], ["La", "8g", 0.128, 0.2475, 0.6217], ["Ga", "2c", 0, 0.5, 0.25], ["Te", "8g", 0.0749, 0.1751, 0.2967], ["Te", "8g", 0.0757, 0.3232, 0.9432]], "relaxed_in": "r²SCAN+rVV10", "starting_structure": "a guess, made by putting other elements into another crystal's structure, and relaxing or resizing it with learned potentials"}, "values": {"electron_mass_mₑ": 0.66, "electron_masses_by_direction_mₑ": {"in the ab plane": 0.59, "along c": 0.88}, "electron_density_of_states_mass_mₑ": 0.6, "effective_density_of_conduction_states_at_300_K_per_cm3": 1.2e+19, "conduction_bottom_at": "Γ", "distance_to_the_next_conduction_band_eV": 0.11, "hole_mass_mₑ": 0.79, "hole_masses_by_direction_mₑ": {"in the ab plane": 0.53, "along c": 26}, "hole_density_of_states_mass_mₑ": 2.0, "effective_density_of_valence_states_at_300_K_per_cm3": 7.2e+19, "valence_top_at": "zone-boundary point k = (0.5, 0.5, 0.5)", "distance_to_the_next_valence_band_eV": 0.39}, "ground_state": {"method": "r²SCAN+rVV10", "program": "dft", "energy_above_hull_meV_per_atom": 31, "magnetic_order": "none"}, "run_times": {"this_property": ["r²SCAN+rVV10 single point with band energies, 6 runs (14 atoms, 3×3×3 k-mesh): from 11 s (bands at 20 k-points) to 80 s (bands at 320 k-points) on 16 vCPUs (AMD EPYC), summing to 5.0 min.", "BoltzTraP2, band interpolation and Boltzmann transport (14 atoms, 8 bands, 499 irreducible k-points): 15 s on 4 vCPUs (AMD EPYC).", "Together these used 80 vCPU-minutes."]}}